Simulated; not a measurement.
{"material": "amorphous Sr₆₀Si₃₅Al₅ oxynitride with 16% N", "family": "silicate, aluminate and oxynitride glasses", "design": {"Al": 5, "Mg": 0, "Sr": 60, "La": 0, "Y": 0, "Sc": 0, "Ta": 0, "Ti": 0, "nitrogen": 16}, "nominal_atomic_percent": {"Sr": 26.39, "Si": 15.4, "Al": 2.2, "O": 47.05, "N": 8.96}, "method": "One small cell of this glass, which a learned potential quenched from the melt. r²SCAN in the DFT code relaxed the atoms without spin, in a cell whose volume the potential had set, and HSE06 was run on the result. A gap lies between a cell's highest filled and lowest empty levels at Γ, so tail and defect states count. The formation energy is from the elements' crystals and O₂ and N₂ molecules, with no correction. The quench is many orders of magnitude faster than any real melt's, and the glass has no hydrogen or pores, so a deposited film may be denser or lighter. This composition may crystallise, unmix or lose nitrogen when it is really melted.", "check_against_measurements": "None of these values has been checked against measurements.", "atoms_in_the_cell": {"Al": 1, "N": 7, "O": 38, "Si": 13, "Sr": 21}, "shows_crystalline_order": false, "formation_energy_ev_per_atom": -2.817, "r2scan_gap_ev": 2.926, "hse06_gap_ev": 3.754, "relaxation": {"converged": true, "steps": 7, "energy_change_ev": -0.112, "largest_force_left_ev_per_angstrom": 0.051}, "structure_from_the_learned_potential": {"cubic_cell_side_angstrom": 10.805, "positions_angstrom": {"Al": [[1.103, 6.473, 3.315]], "N": [[5.924, 1.863, 9.338], [9.899, 0.935, 7.639], [9.37, 8.34, 2.562], [9.964, 4.679, 0.614], [2.919, 5.432, 0.217], [6.687, 9.143, 8.23], [4.421, 1.904, 6.993]], "O": [[0.636, 10.203, 2.321], [6.716, 3.469, 6.442], [9.457, 5.787, 8.952], [10.54, 9.013, 0.159], [7.374, 10.081, 1.967], [10.758, 0.634, 5.088], [4.537, 3.723, 4.833], [8.332, 7.335, 6.712], [10.544, 3.143, 5.898], [3.069, 1.09, 4.666], [7.739, 3.979, 9.844], [3.187, 1.376, 9.463], [7.397, 9.517, 5.618], [2.659, 6.081, 8.434], [2.761, 3.136, 1.748], [2.952, 8.954, 10.199], [8.258, 4.602, 2.906], [0.221, 8.323, 7.94], [3.913, 3.803, 8.995], [0.634, 7.293, 4.805], [7.433, 7.929, 0.437], [6.171, 1.567, 4.824], [6.978, 2.399, 1.076], [5.77, 7.312, 6.321], [5.177, 6.119, 9.486], [0.228, 1.141, 10.228], [6.8, 7.538, 2.915], [2.566, 5.485, 3.024], [1.161, 7.629, 1.958], [3.092, 10.203, 6.726], [8.44, 1.411, 9.919], [10.16, 3.277, 9.074], [4.869, 4.835, 2.063], [1.681, 1.621, 6.903], [10.727, 5.177, 3.221], [10.09, 2.716, 2.622], [3.807, 8.22, 3.7], [4.491, 10.65, 1.77]], "Si": [[3.724, 5.39, 9.497], [9.368, 4.488, 9.894], [3.118, 0.979, 6.29], [7.146, 2.447, 10.293], [4.388, 2.211, 8.743], [5.404, 2.734, 5.757], [9.741, 4.275, 2.229], [10.774, 8.803, 1.767], [3.279, 4.714, 1.717], [6.991, 8.365, 6.739], [7.79, 8.489, 1.945], [0.067, 1.618, 6.392], [9.904, 1.631, 9.16]], "Sr": [[2.019, 9.588, 4.327], [6.893, 5.518, 1.03], [2.424, 0.186, 0.768], [0.466, 6.144, 7.018], [3.84, 7.854, 1.378], [8.86, 8.222, 9.256], [9.862, 9.321, 5.968], [1.106, 7.123, 10.192], [8.753, 6.641, 4.224], [5.661, 9.832, 3.843], [5.984, 10.297, 10.694], [4.2, 8.233, 8.087], [9.395, 0.685, 1.493], [4.804, 6.13, 4.309], [5.004, 2.226, 2.639], [1.417, 10.299, 8.625], [7.051, 0.676, 7.305], [8.449, 2.759, 4.616], [1.65, 3.236, 10.264], [1.445, 2.946, 3.934], [6.894, 5.436, 7.804]]}}, "structure_relaxed_by_dft": {"cubic_cell_side_angstrom": 10.805, "positions_angstrom": {"Al": [[1.108, 6.472, 3.303]], "N": [[5.903, 1.885, 9.331], [9.902, 0.932, 7.626], [9.373, 8.342, 2.588], [9.93, 4.662, 0.638], [2.892, 5.424, 0.202], [6.683, 9.118, 8.235], [4.436, 1.903, 6.978]], "O": [[0.665, 10.189, 2.317], [6.651, 3.577, 6.371], [9.427, 5.788, 8.974], [10.523, 9.008, 0.174], [7.38, 10.089, 1.979], [10.779, 0.622, 5.102], [4.456, 3.676, 4.771], [8.373, 7.343, 6.725], [10.544, 3.138, 5.89], [3.102, 1.045, 4.663], [7.722, 3.979, 9.863], [3.187, 1.375, 9.455], [7.404, 9.509, 5.626], [2.617, 6.075, 8.43], [2.783, 3.135, 1.744], [2.968, 8.956, 10.185], [8.262, 4.601, 2.934], [0.249, 8.331, 7.931], [3.881, 3.808, 8.98], [0.656, 7.278, 4.812], [7.438, 7.958, 0.452], [6.17, 1.589, 4.818], [6.981, 2.337, 1.066], [5.811, 7.295, 6.303], [5.13, 6.13, 9.457], [0.215, 1.135, 10.215], [6.801, 7.555, 2.929], [2.573, 5.499, 2.999], [1.17, 7.635, 1.955], [3.105, 10.205, 6.748], [8.433, 1.409, 9.905], [10.145, 3.284, 9.074], [4.868, 4.87, 2.028], [1.687, 1.619, 6.875], [10.725, 5.177, 3.232], [10.094, 2.715, 2.668], [3.826, 8.222, 3.732], [4.476, 10.615, 1.755]], "Si": [[3.69, 5.389, 9.483], [9.352, 4.483, 9.915], [3.128, 0.968, 6.283], [7.133, 2.442, 10.285], [4.368, 2.227, 8.726], [5.377, 2.76, 5.718], [9.744, 4.266, 2.256], [10.774, 8.8, 1.775], [3.279, 4.718, 1.698], [7.013, 8.354, 6.748], [7.795, 8.499, 1.965], [0.076, 1.619, 6.384], [9.899, 1.636, 9.147]], "Sr": [[2.045, 9.561, 4.354], [6.917, 5.55, 1.046], [2.441, 0.158, 0.742], [0.441, 6.17, 7.037], [3.857, 7.859, 1.416], [8.875, 8.229, 9.274], [9.873, 9.323, 5.928], [1.151, 7.169, 10.203], [8.753, 6.648, 4.231], [5.652, 9.837, 3.862], [6.002, 10.283, 10.719], [4.217, 8.226, 8.085], [9.408, 0.698, 1.487], [4.807, 6.135, 4.326], [5.009, 2.214, 2.61], [1.426, 10.307, 8.606], [6.999, 0.631, 7.302], [8.443, 2.75, 4.63], [1.639, 3.224, 10.27], [1.507, 2.938, 3.967], [6.886, 5.449, 7.85]]}}, "run_times": ["a learned potential's quench at 7 K/ps in LAMMPS, 4 melts to a run, 4 runs (398 to 400 atoms): 2,754 to 3,419 s each on 4 vCPUs (AMD EPYC).", "a learned potential's quench of 6 small cells in LAMMPS (80 atoms): 174 s on 4 vCPUs (AMD EPYC).", "r²SCAN relaxation, 6 runs (79 to 84 atoms): 22 to 82 s each on 16 vCPUs (AMD EPYC, Intel Xeon).", "r²SCAN single point, 6 runs (79 to 84 atoms): 11 to 35 s each on 16 vCPUs (Intel Xeon).", "HSE06 single point, 6 runs (79 to 84 atoms): 25 to 48 s each on 16 vCPUs (Intel Xeon)."]}